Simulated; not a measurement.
{"series": "Interstitials at the 1/2⟨111⟩ 71° mixed dislocation in Nb", "what_changes": "the defect", "about": "These values are gathered from the members' own records, and the series may have further members that aren't given here. A pair of members is compared in the methods that have both. The methods disagree on it if two put it in opposite orders, each by more than any stated margin, and it's otherwise too close to tell if one is within that margin. Signs are counted likewise. A percentage is null where the mean size is within the margin. Agreement between methods doesn't show that they're right.", "quantities": [{"quantity": "the binding energy at the best place found, in eV (positive for attraction)", "methods_and_checks": ["Plane-wave PAW DFT, on periodic arrays of dislocations 1 to 4 nm apart. PBEsol relaxed the structures, or RPBE those of Fe, Co and Ni, and the other methods are single points. This kind of calculation narrowly missed its check against measurements. r²SCAN gave 9 of 13 bindings within a factor of 1.5 (median error 18%), while H in Al, N in Fe, O in Ta and Ag in Al were 36 to 70% too weak. Differences between like cases had 13 of 16 signs right, but a median error of 53%, where 50% was allowed. That covers only the hosts Al, Fe, Ni, Cu, Ag, Ta and W."], "members": [{"member": "H", "PBEsol": 0.16, "r²SCAN": 0.14, "RPBE": 0.14}, {"member": "He", "PBEsol": 0.5, "r²SCAN": 0.48, "RPBE": 0.59}, {"member": "B", "PBEsol": 0.97, "r²SCAN": 0.89, "RPBE": 0.84}, {"member": "C", "PBEsol": 0.4, "r²SCAN": 0.35, "RPBE": 0.38}, {"member": "N", "PBEsol": 0.25, "r²SCAN": 0.19, "RPBE": 0.23}, {"member": "O", "PBEsol": 0.2, "r²SCAN": 0.13, "RPBE": 0.18}, {"member": "F", "PBEsol": 0.66, "r²SCAN": 0.49, "RPBE": 0.68}, {"member": "S", "PBEsol": 1.37, "r²SCAN": 1.18, "RPBE": 1.22}, {"member": "Cl", "PBEsol": 1.22, "r²SCAN": 1.09, "RPBE": 1.17}, {"member": "Nb", "note": "Its record lists doubts.", "PBEsol": 3.26, "r²SCAN": 3.01, "RPBE": 3.09}], "agreement": {"margin": 0.03, "all methods": {"on_each_member's_sign": {"agree": 10, "disagree": 0}, "on_each_pair's_order": {"agree": 43, "disagree": 0, "too_close_to_tell": 2}}, "r²SCAN against PBEsol": {"on_each_member's_sign": {"agree": 10, "disagree": 0}, "on_each_pair's_order": {"agree": 43, "disagree": 0, "too_close_to_tell": 2}, "mean_difference": -0.104, "mean_absolute_difference_as_percent_of_the_mean_size": 11.6, "mean_absolute_difference_in_changes_between_members_as_percent_of_their_mean_size": 9.5}, "RPBE against PBEsol": {"on_each_member's_sign": {"agree": 10, "disagree": 0}, "on_each_pair's_order": {"agree": 45, "disagree": 0}, "mean_difference": -0.047, "mean_absolute_difference_as_percent_of_the_mean_size": 7.7, "mean_absolute_difference_in_changes_between_members_as_percent_of_their_mean_size": 9.7}}}]}